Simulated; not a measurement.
{"subject": "Diffusion of Al along the Σ3 (112)[1-10] symmetric tilt boundary of Rh (fcc)", "series": ["Solutes and the host's own atoms diffusing along the Σ3 (112)[1-10] symmetric tilt boundary of Rh (fcc), in which the moving element changes", "Diffusion of Al along grain boundaries of Rh (fcc), in which the boundary changes", "Diffusion of Al along the Σ3 (112)[1-10] symmetric tilt boundary of metals, in which the host changes"], "method": "Plane-wave PAW r²SCAN, at a cutoff of 450 eV, with no spin–orbit coupling, zero-point energy, tunnelling or entropy. The periodic cell has 128 sites and one defect, 8.5 Å from its images. Its size is fixed, as are the atoms at its second boundary, 12.6 Å away. The perfect crystal's cell has 108 sites, and meshes that are about as dense. A learned potential proposed the defect's forms and the hops between them, some of several atoms at once, within about 4.5 Å of the boundary. An optimiser of ours then relaxed on r²SCAN's forces the forms that might be lowest, and the forms and saddles of the lowest routes, aiming at 0.03 eV/Å, on 5 k-points and with a Gaussian smearing of 0.25 eV. Those runs had no spin. It passed by those of the host's hops that the potential, corrected by the case's DFT results, put about 0.3 eV or more under their route's top. Hops in which atoms pass from site to site in a ring round the cell were left out. Each relaxed hop was traced from end to end, in steps that move no atom by more than about 1 Å, so a short one may have no points but its ends and its top. No frequencies were calculated. Each energy is a single point on 33 k-points, with a search for lower electronic states, extrapolated from a smearing of 0.15 eV. There the program solves a few k-points and interpolates to the rest, and the search's trials take a coarser mesh. The other methods are such single points on r²SCAN's deciding structures, on 33 k-points, scaled to their own volume of Rh: PBEsol (360 eV, lengths × 0.9943) and RPBE (360 eV, lengths × 1.0142). Lengths, charges and moments are r²SCAN's. A route is a chain of hops that carries Al on without end, at least partly along the named direction, and its migration barrier is its highest point over that defect's lowest form. A guest and its vacancy or extra atom travel together, within about half the cell's width, so routes on which they part are left out. Each activation energy counts from the lowest state in its own cell, so where the boundary binds the mover it can have a higher one than the crystal and still carry more. An activation energy adds the cost of forming that defect from the lowest state of Al in the same cell, with the host's atoms taken from or given to the perfect crystal.", "known_errors": "In random cases without a gap, a second search, twice as hard and on another potential, changed the easiest direction's value by 0.03 eV on average (2% of the mean value), and by over 0.1 eV in 4 of 32, and the other direction's by 0.02 eV on average (1% of the mean value), and by over 0.1 eV in 3 of 32. In tests, mostly of metals' grain boundaries, a new search in a cell of about twice the area changed the easiest direction's value by 0.15 eV on average (8% of the mean value), and by over 0.1 eV in 7 of 12, and the other direction's by 0.13 eV on average (6% of the mean value), and by over 0.1 eV in 3 of 11. One ordered boundary or interface at 0 K isn't a real one, which is more disordered and has many routes.", "lab_check": "This sort missed its lab check, of activation energies in metals. Differences between guests in one metal were off by 0.41 eV, or 148% of their measured size. Differences between metals' self-diffusion were off by 0.50 eV, or 54% of their measured size. Most guests' measurements are of the triple product, which includes segregation, and were compared with the route's top over the guest in the perfect crystal. The median of three of our higher-energy boundaries stood for a polycrystal. Each was taken in its easiest direction, though a real polycrystal needs the harder ones too.", "clean_boundary": {"method": "r²SCAN", "crystal": "fcc", "sigma": 3, "disorientation_deg": 60.0, "energy_J_m2": 0.969, "excess_volume_A": 0.21, "work_of_separation_J_m2": 4.25, "roomiest_hole_radius_A": 2.03, "roomiest_hole_radius_in_the_bulk_A": 1.9, "repeat_in_coincidence_cells": 1, "found_by": "A search of 2,551 trials on interatomic potentials, ranked by the learned PET-MAD, varied the grains' slide, the boundary's number of atoms and its repeat, at the crystal's composition. r²SCAN relaxed the lowest candidates, and this is the lowest of those that ended soundly, or the simplest that ties with it."}, "in_the_perfect_crystal": [{"defect": "Al on a site", "searched": {"PET-MAD": {"starts": 5, "forms": 1}, "r²SCAN": {"forms": 1}}, "forms": [{"form": "A", "Al": {"neighbours_A": {"Rh": [2.68, 2.68, 2.68, 2.68, 2.68, 2.68, 2.68, 2.68, 2.68, 2.68, 2.68, 2.68]}, "next_atom_beyond_those_A": 3.79, "Voronoi_volume_A3": 13.6, "from_the_nearest_Rh_site_A": 0.0, "Bader_charge_e": 2.12}, "over_the_lowest_form_eV": {"r²SCAN": 0.0}}], "lowest_form_over_the_lowest_state_of_Al_here_eV": {"r²SCAN": 0.0, "PBEsol": 0.0, "RPBE": 0.0}}, {"defect": "Al in place of Rh, with one Rh vacancy", "searched": {"PET-MAD": {"starts": 20, "forms": 4, "paths": 9}, "r²SCAN": {"forms": 3, "paths": 2}}, "forms": [{"form": "A", "Al": {"neighbours_A": {"Rh": [2.66, 2.66, 2.66, 2.66, 2.68, 2.68, 2.68, 2.69, 2.69, 2.7, 2.7, 2.74]}, "next_atom_beyond_those_A": 3.76, "Voronoi_volume_A3": 13.7, "from_the_nearest_Rh_site_A": 0.05, "Bader_charge_e": 2.12}, "emptiest_Rh_site_before_it_was_emptied": {"neighbours_A": {"Rh": [2.69, 2.69, 2.69, 2.69, 2.69, 2.69, 2.69, 2.69, 2.69, 2.69, 2.69, 2.69]}, "next_atom_beyond_those_A": 3.8, "Voronoi_volume_A3": 13.7}, "nearest_atom_to_that_site_now_A": 2.64, "Al_to_that_A": 5.33, "over_the_lowest_form_eV": {"r²SCAN": 0.0}}, {"form": "B", "Al": {"neighbours_A": {"Rh": [2.63, 2.63, 2.63, 2.64, 2.67, 2.67, 2.71, 2.71, 2.71, 2.71, 2.74]}, "next_atom_beyond_those_A": 3.72, "Voronoi_volume_A3": 14.6, "from_the_nearest_Rh_site_A": 0.06, "Bader_charge_e": 2.07}, "emptiest_Rh_site_before_it_was_emptied": {"neighbours_A": {"Rh": [2.69, 2.69, 2.69, 2.69, 2.69, 2.69, 2.69, 2.69, 2.69, 2.69, 2.69, 2.69]}, "next_atom_beyond_those_A": 3.8, "Voronoi_volume_A3": 13.7}, "nearest_atom_to_that_site_now_A": 2.62, "Al_to_that_A": 2.62, "over_the_lowest_form_eV": {"r²SCAN": 0.07}}], "lowest_form_over_the_lowest_state_of_Al_here_eV": {"r²SCAN": 1.77, "PBEsol": 2.0, "RPBE": 1.66}, "main_hops": [{"hop": 1, "between_forms": ["B", "B"], "atoms_that_move_A": [["Al", 2.56]], "Al_at_the_top": {"neighbours_A": {"Rh": [2.4, 2.4, 2.4, 2.4]}, "next_atom_beyond_those_A": 2.94, "Voronoi_volume_A3": 16.8, "Bader_charge_e": 2.07}, "top_over_its_two_ends_eV": {"r²SCAN": [0.75, 0.75]}, "top_over_the_lowest_form_eV": {"r²SCAN": 0.82}}, {"hop": 2, "between_forms": ["B", "B"], "atoms_that_move_A": [["Rh", 2.62]], "Rh_at_the_top": {"neighbours_A": {"Al": [2.39], "Rh": [2.44, 2.48, 2.57, 2.79, 2.8, 3.04, 3.04]}, "next_atom_beyond_those_A": 3.39, "Voronoi_volume_A3": 17.2, "Bader_charge_e": -0.33}, "top_over_its_two_ends_eV": {"r²SCAN": [1.63, 1.63]}, "top_over_the_lowest_form_eV": {"r²SCAN": 1.7}}], "lowest_route_in_any_direction": {"hops_in_a_repeat": 4, "repeat_A": 2.69, "highest_hop": 2, "migration_barrier_eV": {"r²SCAN": 1.7, "PBEsol": 1.81, "RPBE": 1.55}}}, {"defect": "Al as an interstitial, or on a site beside an interstitial Rh atom", "not_calculated": "The learned potential put this defect's forms, and any routes that it found, over 1 eV above another's."}], "at_the_boundary": [{"defect": "Al on a site", "searched": {"PET-MAD": {"starts": 22, "forms": 6}, "r²SCAN": {"forms": 6}}, "forms": [{"form": "A", "Al": {"height_A": 1.36, "neighbours_A": {"Rh": [2.57, 2.57, 2.61, 2.61, 2.63, 2.63, 2.63, 2.68, 2.68, 2.71, 2.71]}, "next_atom_beyond_those_A": 3.7, "Voronoi_volume_A3": 13.6, "from_the_nearest_Rh_site_A": 0.02, "Bader_charge_e": 2.11}, "over_the_lowest_form_eV": {"r²SCAN": 0.0}}, {"form": "B", "Al": {"height_A": 4.3, "neighbours_A": {"Rh": [2.63, 2.63, 2.64, 2.68, 2.68, 2.69, 2.69, 2.7, 2.7, 2.72, 2.72, 2.75]}, "next_atom_beyond_those_A": 3.66, "Voronoi_volume_A3": 13.7, "from_the_nearest_Rh_site_A": 0.04, "Bader_charge_e": 2.11}, "over_the_lowest_form_eV": {"r²SCAN": 0.02}}, {"form": "C", "Al": {"height_A": 3.64, "neighbours_A": {"Rh": [2.63, 2.63, 2.64, 2.64, 2.66, 2.66, 2.66, 2.7, 2.7, 2.71, 2.71, 2.79]}, "next_atom_beyond_those_A": 3.72, "Voronoi_volume_A3": 13.6, "from_the_nearest_Rh_site_A": 0.01, "Bader_charge_e": 2.12}, "over_the_lowest_form_eV": {"r²SCAN": 0.07}}], "lowest_form_over_the_lowest_state_of_Al_here_eV": {"r²SCAN": 0.0, "PBEsol": 0.0, "RPBE": 0.0}}, {"defect": "Al in place of Rh, with one Rh vacancy", "searched": {"PET-MAD": {"starts": 148, "forms": 126, "paths": 375}, "r²SCAN": {"forms": 20, "paths": 12, "further_tops_looked_at": 12}}, "forms": [{"form": "A", "Al": {"height_A": 1.25, "neighbours_A": {"Rh": [2.55, 2.57, 2.62, 2.63, 2.64, 2.68, 2.68, 2.71, 2.71, 2.72, 2.73]}, "next_atom_beyond_those_A": 3.59, "Voronoi_volume_A3": 13.9, "from_the_nearest_Rh_site_A": 0.12, "Bader_charge_e": 2.1}, "emptiest_Rh_site_before_it_was_emptied": {"height_A": 1.35, "neighbours_A": {"Rh": [2.59, 2.59, 2.64, 2.64, 2.64, 2.66, 2.66, 2.67, 2.67, 2.69, 2.69]}, "next_atom_beyond_those_A": 3.71, "Voronoi_volume_A3": 13.8}, "nearest_atom_to_that_site_now_A": 2.48, "Al_to_that_A": 4.93, "over_the_lowest_form_eV": {"r²SCAN": 0.0}}, {"form": "B", "Al": {"height_A": 1.37, "neighbours_A": {"Rh": [2.56, 2.56, 2.61, 2.61, 2.61, 2.61, 2.62, 2.68, 2.68, 2.71, 2.71]}, "next_atom_beyond_those_A": 3.67, "Voronoi_volume_A3": 13.5, "from_the_nearest_Rh_site_A": 0.03, "Bader_charge_e": 2.13}, "emptiest_Rh_site_before_it_was_emptied": {"height_A": 1.35, "neighbours_A": {"Rh": [2.59, 2.59, 2.64, 2.64, 2.64, 2.66, 2.66, 2.67, 2.67, 2.69, 2.69]}, "next_atom_beyond_those_A": 3.71, "Voronoi_volume_A3": 13.8}, "nearest_atom_to_that_site_now_A": 2.5, "Al_to_that_A": 5.37, "over_the_lowest_form_eV": {"r²SCAN": 0.01}}, {"form": "C", "Al": {"height_A": 1.38, "neighbours_A": {"Rh": [2.55, 2.56, 2.59, 2.61, 2.61, 2.62, 2.63, 2.68, 2.69, 2.7, 2.76]}, "next_atom_beyond_those_A": 3.69, "Voronoi_volume_A3": 13.5, "from_the_nearest_Rh_site_A": 0.04, "Bader_charge_e": 2.11}, "emptiest_Rh_site_before_it_was_emptied": {"height_A": 3.65, "neighbours_A": {"Rh": [2.66, 2.66, 2.66, 2.66, 2.67, 2.67, 2.67, 2.69, 2.69, 2.71, 2.71, 2.77]}, "next_atom_beyond_those_A": 3.73, "Voronoi_volume_A3": 13.7}, "nearest_atom_to_that_site_now_A": 2.55, "Al_to_that_A": 4.64, "over_the_lowest_form_eV": {"r²SCAN": 0.07}}, {"form": "D", "Al": {"height_A": 0.55, "neighbours_A": {"Rh": [2.55, 2.55, 2.62, 2.62, 2.62, 2.62, 2.7, 2.7, 2.76]}, "next_atom_beyond_those_A": 3.46, "Voronoi_volume_A3": 16.3, "from_the_nearest_Rh_site_A": 0.01, "Bader_charge_e": 2.03}, "emptiest_Rh_site_before_it_was_emptied": {"height_A": 1.97, "neighbours_A": {"Rh": [2.66, 2.67, 2.67, 2.69, 2.69, 2.69, 2.69, 2.72, 2.72, 2.72, 2.77]}, "next_atom_beyond_those_A": 3.74, "Voronoi_volume_A3": 14.8}, "nearest_atom_to_that_site_now_A": 2.64, "Al_to_that_A": 2.65, "over_the_lowest_form_eV": {"r²SCAN": 0.1}}, {"form": "E", "Al": {"height_A": 1.3, "neighbours_A": {"Rh": [2.56, 2.56, 2.58, 2.59, 2.63, 2.67, 2.68, 2.74, 2.75, 2.78]}, "next_atom_beyond_those_A": 3.66, "Voronoi_volume_A3": 15.3, "from_the_nearest_Rh_site_A": 0.14, "Bader_charge_e": 2.04}, "emptiest_Rh_site_before_it_was_emptied": {"height_A": 0.53, "neighbours_A": {"Rh": [2.59, 2.59, 2.64, 2.64, 2.65, 2.65, 2.66, 2.69, 2.69, 2.72]}, "next_atom_beyond_those_A": 3.46, "Voronoi_volume_A3": 14.6}, "nearest_atom_to_that_site_now_A": 2.49, "Al_to_that_A": 2.51, "over_the_lowest_form_eV": {"r²SCAN": 0.16}}, {"form": "F", "Al": {"height_A": 0.51, "neighbours_A": {"Rh": [2.53, 2.59, 2.61, 2.62, 2.63, 2.66, 2.69, 2.78, 2.81, 3.15]}, "next_atom_beyond_those_A": 3.6, "Voronoi_volume_A3": 15.9, "from_the_nearest_Rh_site_A": 0.25, "Bader_charge_e": 1.98}, "emptiest_Rh_site_before_it_was_emptied": {"height_A": 1.35, "neighbours_A": {"Rh": [2.59, 2.59, 2.64, 2.64, 2.64, 2.66, 2.66, 2.67, 2.67, 2.69, 2.69]}, "next_atom_beyond_those_A": 3.71, "Voronoi_volume_A3": 13.8}, "nearest_atom_to_that_site_now_A": 2.43, "Al_to_that_A": 2.43, "over_the_lowest_form_eV": {"r²SCAN": 0.19}}, {"form": "G", "Al": {"height_A": 1.27, "neighbours_A": {"Rh": [2.53, 2.59, 2.63, 2.63, 2.63, 2.65, 2.68, 2.69, 2.71, 2.77]}, "next_atom_beyond_those_A": 3.68, "Voronoi_volume_A3": 15.3, "from_the_nearest_Rh_site_A": 0.1, "Bader_charge_e": 2.03}, "emptiest_Rh_site_before_it_was_emptied": {"height_A": 0.53, "neighbours_A": {"Rh": [2.59, 2.59, 2.64, 2.64, 2.65, 2.65, 2.66, 2.69, 2.69, 2.72]}, "next_atom_beyond_those_A": 3.46, "Voronoi_volume_A3": 14.6}, "nearest_atom_to_that_site_now_A": 2.49, "Al_to_that_A": 2.49, "over_the_lowest_form_eV": {"r²SCAN": 0.21}}, {"form": "H", "Al": {"height_A": 0.45, "neighbours_A": {"Rh": [2.49, 2.61, 2.65, 2.65, 2.66, 2.7, 2.72, 2.73, 2.75]}, "next_atom_beyond_those_A": 3.21, "Voronoi_volume_A3": 15.9, "from_the_nearest_Rh_site_A": 0.15, "Bader_charge_e": 1.94}, "emptiest_Rh_site_before_it_was_emptied": {"height_A": 1.35, "neighbours_A": {"Rh": [2.59, 2.59, 2.64, 2.64, 2.64, 2.66, 2.66, 2.67, 2.67, 2.69, 2.69]}, "next_atom_beyond_those_A": 3.71, "Voronoi_volume_A3": 13.8}, "nearest_atom_to_that_site_now_A": 2.45, "Al_to_that_A": 2.45, "over_the_lowest_form_eV": {"r²SCAN": 0.26}}, {"form": "I", "Al": {"height_A": 0.54, "neighbours_A": {"Rh": [2.51, 2.55, 2.57, 2.61, 2.61, 2.63, 2.66, 2.71, 2.74]}, "next_atom_beyond_those_A": 3.42, "Voronoi_volume_A3": 15.1, "from_the_nearest_Rh_site_A": 0.03, "Bader_charge_e": 2.01}, "emptiest_Rh_site_before_it_was_emptied": {"height_A": 0.53, "neighbours_A": {"Rh": [2.59, 2.59, 2.64, 2.64, 2.65, 2.65, 2.66, 2.69, 2.69, 2.72]}, "next_atom_beyond_those_A": 3.46, "Voronoi_volume_A3": 14.6}, "nearest_atom_to_that_site_now_A": 2.47, "Al_to_that_A": 2.69, "over_the_lowest_form_eV": {"r²SCAN": 0.31}}, {"form": "J", "Al": {"height_A": 0.52, "neighbours_A": {"Rh": [2.57, 2.57, 2.57, 2.6, 2.61, 2.64, 2.65, 2.7, 2.76, 2.77]}, "next_atom_beyond_those_A": 3.35, "Voronoi_volume_A3": 14.7, "from_the_nearest_Rh_site_A": 0.11, "Bader_charge_e": 2.08}, "emptiest_Rh_site_before_it_was_emptied": {"height_A": 1.97, "neighbours_A": {"Rh": [2.66, 2.67, 2.67, 2.69, 2.69, 2.69, 2.69, 2.72, 2.72, 2.72, 2.77]}, "next_atom_beyond_those_A": 3.74, "Voronoi_volume_A3": 14.8}, "nearest_atom_to_that_site_now_A": 1.53, "Al_to_that_A": 3.88, "host_atoms_well_off_their_sites": 1, "over_the_lowest_form_eV": {"r²SCAN": 0.84}}], "lowest_form_over_the_lowest_state_of_Al_here_eV": {"r²SCAN": 1.5, "PBEsol": 1.67, "RPBE": 1.39}, "main_hops": [{"hop": 1, "between_forms": ["F", "E"], "atoms_that_move_A": [["Al", 2.3]], "Al_at_the_top": {"height_A": 0.59, "neighbours_A": {"Rh": [2.39, 2.49, 2.51, 2.61, 2.71, 2.85, 3.04]}, "next_atom_beyond_those_A": 3.1, "Voronoi_volume_A3": 17.1, "Bader_charge_e": 1.97}, "top_over_its_two_ends_eV": {"r²SCAN": [0.3, 0.33]}, "top_over_the_lowest_form_eV": {"r²SCAN": 0.49}}, {"hop": 2, "between_forms": ["G", "H"], "atoms_that_move_A": [["Al", 2.35]], "Al_at_the_top": {"height_A": 0.22, "neighbours_A": {"Rh": [2.36, 2.46, 2.51, 2.66, 2.71, 2.97]}, "next_atom_beyond_those_A": 3.13, "Voronoi_volume_A3": 17.5, "Bader_charge_e": 1.95}, "top_over_its_two_ends_eV": {"r²SCAN": [0.46, 0.4]}, "top_over_the_lowest_form_eV": {"r²SCAN": 0.67}}, {"hop": 3, "between_forms": ["I", "F"], "atoms_that_move_A": [["Rh", 2.47]], "Rh_at_the_top": {"height_A": 0.41, "neighbours_A": {"Al": [2.41], "Rh": [2.57, 2.58, 2.61, 2.65, 2.69]}, "next_atom_beyond_those_A": 3.05, "Voronoi_volume_A3": 17.2, "Bader_charge_e": -0.35}, "top_over_its_two_ends_eV": {"r²SCAN": [0.57, 0.68]}, "top_over_the_lowest_form_eV": {"r²SCAN": 0.88}}, {"hop": 4, "between_forms": ["one that isn't listed", "one that isn't listed"], "atoms_that_move_A": [["Rh", 1.46]], "Rh_at_the_top": {"height_A": 1.55, "neighbours_A": {"Rh": [2.51, 2.52, 2.61, 2.64, 2.74, 2.92, 2.99, 3.02]}, "next_atom_beyond_those_A": 3.17, "Voronoi_volume_A3": 18.0, "Bader_charge_e": 0.05}, "top_over_the_lowest_form_eV": {"r²SCAN": 0.91}}, {"hop": 5, "between_forms": ["one that isn't listed", "J"], "atoms_that_move_A": [["Rh", 1.42]], "Rh_at_the_top": {"height_A": 1.51, "neighbours_A": {"Rh": [2.51, 2.57, 2.64, 2.78, 2.83, 2.91, 3.02, 3.06], "Al": [2.6]}, "next_atom_beyond_those_A": 3.28, "Voronoi_volume_A3": 17.9, "Bader_charge_e": -0.19}, "top_over_the_lowest_form_eV": {"r²SCAN": 0.92}}, {"hop": 6, "between_forms": ["J", "D"], "atoms_that_move_A": [["Rh", 1.51]], "Rh_at_the_top": {"height_A": 1.54, "neighbours_A": {"Rh": [2.51, 2.52, 2.61, 2.62, 2.73, 2.97, 2.97], "Al": [2.9]}, "next_atom_beyond_those_A": 3.2, "Voronoi_volume_A3": 17.8, "Bader_charge_e": -0.02}, "top_over_its_two_ends_eV": {"r²SCAN": [0.11, 0.85]}, "top_over_the_lowest_form_eV": {"r²SCAN": 0.95}}, {"hop": 7, "between_forms": ["I", "H"], "atoms_that_move_A": [["Rh", 2.37]], "Rh_at_the_top": {"height_A": 0.23, "neighbours_A": {"Al": [2.35], "Rh": [2.6, 2.61, 2.71, 2.73, 2.9, 3.02, 3.09]}, "next_atom_beyond_those_A": 3.11, "Voronoi_volume_A3": 17.5, "Bader_charge_e": -0.37}, "top_over_its_two_ends_eV": {"r²SCAN": [0.74, 0.79]}, "top_over_the_lowest_form_eV": {"r²SCAN": 1.05}}], "lowest_route_along_[1-10]": {"hops_in_a_repeat": 14, "repeat_A": {"[1-10]": 2.69, "[11-1]": 0.0}, "highest_hop": 6, "migration_barrier_eV": {"r²SCAN": 0.95, "PBEsol": 1.0, "RPBE": 0.85}}, "lowest_route_along_[11-1]": {"hops_in_a_repeat": 12, "repeat_A": {"[1-10]": 0.0, "[11-1]": 6.58}, "highest_hop": 7, "migration_barrier_eV": {"r²SCAN": 1.05, "PBEsol": 1.05, "RPBE": 0.92}}}, {"defect": "Al as an interstitial, or on a site beside an interstitial Rh atom", "searched": {"PET-MAD": {"starts": 145, "forms": 29, "paths": 775}, "r²SCAN": {"forms": 6, "paths": 9, "further_tops_looked_at": 12}}, "forms": [{"form": "A", "Al": {"height_A": 0.51, "neighbours_A": {"Rh": [2.26, 2.28, 2.28, 2.4, 2.4, 2.42, 2.42, 2.71, 2.92]}, "next_atom_beyond_those_A": 3.35, "Voronoi_volume_A3": 11.3, "from_the_nearest_Rh_site_A": 1.98, "Bader_charge_e": 2.22}, "over_the_lowest_form_eV": {"r²SCAN": 0.0}}, {"form": "B", "Al": {"height_A": 0.43, "neighbours_A": {"Rh": [2.48, 2.53, 2.54, 2.59, 2.6, 2.64, 2.67, 2.7, 2.73, 2.93]}, "next_atom_beyond_those_A": 3.34, "Voronoi_volume_A3": 14.3, "from_the_nearest_Rh_site_A": 0.18, "Bader_charge_e": 2.09}, "Rh_atom_farthest_off_a_site": {"height_A": 0.22, "neighbours_A": {"Rh": [2.32, 2.39, 2.43, 2.43, 2.52, 2.56, 2.57, 2.71]}, "next_atom_beyond_those_A": 2.99, "Voronoi_volume_A3": 12.8, "from_the_nearest_Rh_site_A": 1.76}, "Al_to_that_A": 4.03, "host_atoms_well_off_their_sites": 1, "over_the_lowest_form_eV": {"r²SCAN": 1.19}}], "lowest_form_over_the_lowest_state_of_Al_here_eV": {"r²SCAN": 1.58, "PBEsol": 1.75, "RPBE": 1.47}, "main_hops": [{"hop": 1, "between_forms": ["A", "A"], "atoms_that_move_A": [["Al", 2.69]], "Al_at_the_top": {"height_A": 0.48, "neighbours_A": {"Rh": [2.17, 2.25, 2.34, 2.41, 2.41]}, "next_atom_beyond_those_A": 3.08, "Voronoi_volume_A3": 13.3, "Bader_charge_e": 2.16}, "top_over_its_two_ends_eV": {"r²SCAN": [1.18, 1.18]}, "top_over_the_lowest_form_eV": {"r²SCAN": 1.18}}, {"hop": 2, "between_forms": ["one that isn't listed", "one that isn't listed"], "atoms_that_move_A": [["Rh", 2.39], ["Rh", 2.06], ["Rh", 1.98]], "Rh_at_the_top": {"height_A": 2.28, "neighbours_A": {"Rh": [2.34, 2.37, 2.43, 2.46, 2.5, 2.7]}, "next_atom_beyond_those_A": 2.98, "Voronoi_volume_A3": 14.5, "Bader_charge_e": 0.04}, "top_over_the_lowest_form_eV": {"r²SCAN": 1.64}}, {"hop": 3, "between_forms": ["A", "B"], "atoms_that_move_A": [["Rh", 2.26], ["Al", 2.06], ["Rh", 1.77]], "Al_at_the_top": {"height_A": 0.34, "neighbours_A": {"Rh": [2.42, 2.47, 2.55, 2.57, 2.59, 2.62, 2.78, 2.82, 3.0]}, "next_atom_beyond_those_A": 3.08, "Voronoi_volume_A3": 14.7, "Bader_charge_e": 2.07}, "top_over_its_two_ends_eV": {"r²SCAN": [1.65, 0.46]}, "top_over_the_lowest_form_eV": {"r²SCAN": 1.65}}], "lowest_route_along_[1-10]": {"hops_in_a_repeat": 1, "repeat_A": {"[1-10]": 2.69, "[11-1]": 0.0}, "highest_hop": 1, "migration_barrier_eV": {"r²SCAN": 1.18, "PBEsol": 1.13, "RPBE": 1.02}}, "lowest_route_along_[11-1]": {"hops_in_a_repeat": 8, "repeat_A": {"[1-10]": 0.0, "[11-1]": 6.58}, "highest_hop": 3, "migration_barrier_eV": {"r²SCAN": 1.65, "PBEsol": 1.71, "RPBE": 1.46}}}], "result": {"in the perfect crystal": {"carried_in_r²SCAN_by": "Al in place of Rh, with one Rh vacancy", "activation_energy_eV": {"r²SCAN": 3.47, "PBEsol": 3.81, "RPBE": 3.21}}, "along [1-10]": {"carried_in_r²SCAN_by": "Al in place of Rh, with one Rh vacancy", "activation_energy_eV": {"r²SCAN": 2.45, "PBEsol": 2.67, "RPBE": 2.24}}, "along [11-1]": {"carried_in_r²SCAN_by": "Al in place of Rh, with one Rh vacancy", "activation_energy_eV": {"r²SCAN": 2.55, "PBEsol": 2.72, "RPBE": 2.31}}, "segregation_energy_eV_negative_if_bound": {"r²SCAN": -0.09, "PBEsol": -0.11, "RPBE": -0.09}, "easiest_top_over_the_lowest_state_in_the_perfect_crystal_eV": {"r²SCAN": 2.36, "PBEsol": 2.56, "RPBE": 2.15}, "easiest_direction_less_the_perfect_crystal_eV": {"r²SCAN": -1.02, "PBEsol": -1.14, "RPBE": -0.96}, "agreement": "The methods agree on the sign. In r²SCAN, PBEsol and RPBE the activation energy is lower along the boundary. They span 0.18 eV, or 16% of the largest.", "with_the_segregation_energy_counted": {"about": "That difference plus the segregation energy is the change in the activation energy of the flux of Al, while it's dilute and in equilibrium with the perfect crystal. A strongly bound one soon fills its sites, and then gains less.", "easiest_direction_less_the_perfect_crystal_eV": {"r²SCAN": -1.11, "PBEsol": -1.25, "RPBE": -1.05}, "agreement": "The methods agree on the sign. In r²SCAN, PBEsol and RPBE that flux has a lower activation energy along the boundary. They span 0.20 eV, or 16% of the largest."}, "log10_rates": {"about": "The common logarithm of (kT/h) exp(−E/kT), per second, with that activation energy as E. The prefactor is assumed, and entropies and correlation are left out, so it may be off by a few powers of ten.", "at_100_C": {"easiest direction": {"r²SCAN": -20.2, "PBEsol": -23.2, "RPBE": -17.4, "spread": 5.8}, "perfect crystal": {"r²SCAN": -34.0, "PBEsol": -38.6, "RPBE": -30.5, "spread": 8.1}}, "at_400_C": {"easiest direction": {"r²SCAN": -5.2, "PBEsol": -6.8, "RPBE": -3.6, "spread": 3.2}, "perfect crystal": {"r²SCAN": -12.8, "PBEsol": -15.4, "RPBE": -10.9, "spread": 4.5}}}}, "structures": {"of": "Al in place of Rh, with one Rh vacancy, at the boundary, relaxed in r²SCAN", "cell_A": [[5.3749, 6.5829, 0.0], [-5.3749, 6.5829, 0.0], [0.0, 0.0, 25.2378]], "boundary_at_z_A": 12.62, "symbols": "Rh Rh Rh Rh Rh Rh Rh Rh Rh Rh Rh Rh Rh Rh Rh Rh Rh Rh Rh Rh Rh Rh Rh Rh Rh Rh Rh Rh Rh Rh Rh Rh Rh Rh Rh Rh Rh Rh Rh Rh Rh Rh Rh Rh Rh Rh Rh Rh Rh Rh Rh Rh Rh Rh Rh Rh Rh Rh Rh Rh Rh Rh Rh Rh Rh Rh Rh Rh Rh Rh Rh Rh Rh Rh Rh Rh Rh Rh Rh Rh Rh Rh Rh Rh Rh Rh Rh Rh Rh Rh Rh Rh Rh Rh Rh Rh Rh Rh Rh Rh Rh Rh Rh Rh Rh Rh Rh Rh Rh Rh Rh Rh Rh Rh Rh Rh Rh Rh Rh Rh Rh Rh Rh Rh Rh Rh Al", "lowest_form_A": [[-2.02, 8.16, 0.53], [-0.67, 12.62, 1.35], [-2.02, 10.4, 1.97], [-2.02, 7.1, 23.27], [-0.67, 9.33, 23.89], [-2.02, 11.45, 24.7], [0.67, 1.58, 0.53], [2.02, 6.04, 1.35], [0.67, 3.81, 1.97], [0.67, 0.52, 23.27], [2.02, 2.74, 23.89], [0.67, 4.87, 24.7], [0.67, 8.16, 0.53], [2.02, 12.62, 1.35], [0.67, 10.4, 1.97], [0.67, 7.1, 23.27], [2.02, 9.33, 23.89], [0.67, 11.45, 24.7], [3.36, 8.16, 0.53], [4.7, 12.62, 1.35], [3.36, 10.4, 1.97], [3.36, 7.1, 23.27], [4.7, 9.33, 23.89], [3.36, 11.45, 24.7], [-0.67, 8.22, 2.82], [-2.02, 12.59, 3.65], [-0.67, 10.4, 4.35], [-2.02, 8.22, 5.17], [-0.67, 12.6, 5.97], [-2.02, 10.4, 6.7], [-0.68, 8.21, 7.5], [-2.02, 12.58, 8.3], [-0.68, 10.4, 9.04], [-2.02, 8.2, 9.83], [-0.68, 12.61, 10.66], [-0.66, 8.28, 12.08], [-0.66, 11.7, 13.14], [-2.01, 7.14, 13.96], [-0.67, 9.38, 14.56], [-2.01, 11.52, 15.4], [-0.68, 7.16, 16.26], [-2.02, 9.34, 16.93], [-0.67, 11.53, 17.75], [-2.02, 7.13, 18.56], [-0.68, 9.34, 19.27], [-2.02, 11.52, 20.08], [-0.68, 7.13, 20.88], [-2.02, 9.32, 21.59], [-0.67, 11.52, 22.42], [2.02, 1.64, 2.82], [0.67, 6.01, 3.65], [2.02, 3.82, 4.35], [0.67, 1.63, 5.16], [2.01, 6.02, 5.97], [0.67, 3.82, 6.68], [2.01, 1.62, 7.49], [0.67, 6.01, 8.31], [2.02, 3.81, 9.04], [0.68, 1.61, 9.85], [2.03, 6.02, 10.65], [0.65, 3.77, 11.32], [1.97, 1.66, 12.15], [2.03, 5.01, 13.14], [2.0, 2.75, 14.58], [0.67, 4.94, 15.43], [2.0, 0.56, 16.2], [0.67, 2.73, 16.92], [2.02, 4.94, 17.76], [0.67, 0.55, 18.55], [2.01, 2.75, 19.27], [0.67, 4.94, 20.08], [2.01, 0.54, 20.9], [0.67, 2.73, 21.59], [2.02, 4.94, 22.42], [2.02, 8.22, 2.82], [0.67, 12.6, 3.65], [2.01, 10.4, 4.35], [0.67, 8.21, 5.16], [2.01, 12.6, 5.96], [0.67, 10.4, 6.68], [2.02, 8.2, 7.5], [0.67, 12.59, 8.3], [2.01, 10.4, 9.0], [0.66, 8.21, 9.82], [2.02, 12.61, 10.66], [0.69, 10.39, 11.33], [2.02, 8.26, 12.1], [1.98, 11.7, 13.16], [0.66, 7.15, 13.99], [2.01, 9.4, 14.54], [0.67, 11.57, 15.41], [2.01, 7.16, 16.26], [0.67, 9.35, 16.93], [2.01, 11.53, 17.75], [0.67, 7.14, 18.56], [2.02, 9.34, 19.27], [0.67, 11.52, 20.07], [2.02, 7.13, 20.88], [0.67, 9.31, 21.59], [2.01, 11.52, 22.42], [4.7, 8.22, 2.82], [3.36, 12.6, 3.65], [4.7, 10.41, 4.36], [3.36, 8.22, 5.17], [4.7, 12.61, 5.96], [3.36, 10.4, 6.7], [4.71, 8.2, 7.49], [3.36, 12.58, 8.3], [4.7, 10.4, 9.02], [3.37, 8.19, 9.84], [4.7, 12.62, 10.66], [3.35, 10.38, 11.33], [4.73, 8.23, 12.17], [4.72, 11.6, 13.15], [3.34, 7.13, 13.98], [4.73, 9.34, 14.58], [3.35, 11.53, 15.41], [4.72, 7.14, 16.2], [3.36, 9.34, 16.92], [4.7, 11.52, 17.75], [3.36, 7.13, 18.55], [4.7, 9.33, 19.27], [3.36, 11.52, 20.08], [4.7, 7.13, 20.9], [3.36, 9.32, 21.59], [4.7, 11.52, 22.41], [-2.02, 10.34, 11.36]], "top_of_the_easiest_route_A": [[-2.02, 8.16, 0.53], [-0.67, 12.62, 1.35], [-2.02, 10.4, 1.97], [-2.02, 7.1, 23.27], [-0.67, 9.33, 23.89], [-2.02, 11.45, 24.7], [0.67, 1.58, 0.53], [2.02, 6.04, 1.35], [0.67, 3.81, 1.97], [0.67, 0.52, 23.27], [2.02, 2.74, 23.89], [0.67, 4.87, 24.7], [0.67, 8.16, 0.53], [2.02, 12.62, 1.35], [0.67, 10.4, 1.97], [0.67, 7.1, 23.27], [2.02, 9.33, 23.89], [0.67, 11.45, 24.7], [3.36, 8.16, 0.53], [4.7, 12.62, 1.35], [3.36, 10.4, 1.97], [3.36, 7.1, 23.27], [4.7, 9.33, 23.89], [3.36, 11.45, 24.7], [-0.67, 8.22, 2.82], [-2.02, 12.6, 3.65], [-0.68, 10.41, 4.34], [-2.02, 8.23, 5.15], [-0.68, 12.63, 5.97], [-2.03, 10.42, 6.67], [-0.68, 8.22, 7.48], [-2.05, 12.63, 8.31], [-0.7, 10.46, 8.99], [-2.0, 8.19, 9.8], [-0.71, 12.64, 10.65], [-2.0, 10.41, 11.28], [-0.67, 11.57, 13.16], [-1.99, 7.13, 13.9], [-0.66, 9.35, 14.61], [-2.0, 11.5, 15.45], [-0.66, 7.14, 16.21], [-2.01, 9.31, 16.96], [-0.66, 11.51, 17.77], [-2.0, 7.12, 18.56], [-0.66, 9.32, 19.29], [-2.01, 11.52, 20.08], [-0.67, 7.12, 20.9], [-2.01, 9.31, 21.59], [-0.67, 11.52, 22.42], [2.01, 1.64, 2.82], [0.67, 6.02, 3.64], [2.01, 3.83, 4.34], [0.67, 1.65, 5.15], [2.0, 6.03, 5.97], [0.67, 3.84, 6.67], [2.0, 1.64, 7.47], [0.66, 6.04, 8.4], [2.0, 3.86, 8.99], [0.66, 1.63, 9.79], [0.67, 3.76, 11.26], [2.01, 1.7, 12.06], [2.05, 4.92, 13.18], [0.7, 0.53, 13.95], [2.02, 2.73, 14.6], [0.68, 4.92, 15.44], [2.03, 0.55, 16.25], [0.68, 2.73, 16.95], [2.02, 4.93, 17.76], [0.68, 0.54, 18.55], [2.02, 2.74, 19.28], [0.68, 4.93, 20.08], [2.02, 0.54, 20.89], [0.68, 2.72, 21.59], [2.02, 4.93, 22.42], [2.02, 8.22, 2.82], [0.67, 12.61, 3.66], [2.01, 10.41, 4.33], [0.66, 8.22, 5.15], [2.01, 12.62, 5.96], [0.66, 10.42, 6.66], [2.02, 8.22, 7.47], [0.66, 12.62, 8.28], [2.01, 10.44, 8.97], [0.65, 8.29, 9.75], [2.01, 12.66, 10.62], [0.65, 10.43, 11.26], [2.08, 8.43, 12.1], [2.03, 11.56, 13.14], [0.7, 7.13, 13.86], [2.03, 9.34, 14.6], [0.69, 11.51, 15.43], [2.02, 7.13, 16.24], [0.68, 9.32, 16.96], [2.03, 11.51, 17.76], [0.68, 7.12, 18.56], [2.02, 9.32, 19.28], [0.68, 11.52, 20.08], [2.02, 7.12, 20.89], [0.68, 9.31, 21.59], [2.02, 11.52, 22.42], [4.7, 8.23, 2.82], [3.36, 12.6, 3.65], [4.7, 10.42, 4.34], [3.35, 8.23, 5.16], [4.7, 12.62, 5.97], [3.36, 10.42, 6.66], [4.69, 8.23, 7.48], [3.37, 12.61, 8.3], [4.7, 10.44, 8.98], [3.32, 8.21, 9.81], [6.54, 12.8, 11.08], [3.38, 10.48, 11.23], [4.7, 8.28, 12.07], [4.74, 11.57, 13.1], [3.35, 7.1, 13.94], [4.71, 9.35, 14.57], [3.38, 11.51, 15.41], [4.71, 7.13, 16.24], [3.37, 9.32, 16.94], [4.71, 11.51, 17.75], [3.36, 7.12, 18.55], [4.71, 9.32, 19.28], [3.37, 11.52, 20.08], [4.71, 7.12, 20.89], [3.36, 9.31, 21.59], [4.7, 11.52, 22.42], [-0.66, 8.25, 12.02]]}, "run_times": ["search for forms and paths on the learned potential PET-MAD, 25 runs (107 to 129 atoms): 2 to 1,297 s each on 8 vCPUs (AMD EPYC, AMD EPYC 9755, Intel Xeon).", "search for forms and paths on the learned potential PET-MAD, 3 runs (127 to 129 atoms): 38 to 6,160 s each on 16 vCPUs (AMD EPYC, AMD EPYC 9755).", "force constants on the learned potential PET-MAD, from which DFT's optimiser starts, 22 runs (127 to 129 atoms): 36 to 217 s each on 8 vCPUs (AMD EPYC, AMD EPYC 9755, Intel Xeon).", "r²SCAN relaxations of forms, paths and saddles in the DFT code, 29 runs (127 to 129 atoms): 11 to 100 s each on one H100.", "r²SCAN single point, with a search for lower electronic states, in the DFT code, 30 runs (107 to 129 atoms): 33 to 63 s each on one H100.", "PBEsol stresses of the perfect crystal, for its lattice, in the DFT code (1 atoms): 6 s on 16 vCPUs (AMD EPYC).", "PBEsol single point, with a search for lower electronic states, in the DFT code, 11 runs (127 to 129 atoms): 21 to 26 s each on one H100.", "RPBE stresses of the perfect crystal, for its lattice, in the DFT code (1 atoms): 5 s on 16 vCPUs (AMD EPYC).", "RPBE single point, with a search for lower electronic states, in the DFT code, 11 runs (127 to 129 atoms): 22 to 31 s each on one H100.", "r²SCAN single point, with a search for lower electronic states, in the DFT code, 2 runs (108 to 128 atoms): 39 to 41 s each on one H200.", "PBEsol single point, with a search for lower electronic states, in the DFT code (128 atoms): 24 s on one H200.", "RPBE single point, with a search for lower electronic states, in the DFT code (128 atoms): 21 s on one H200.", "r²SCAN relaxations of forms, paths and saddles in the DFT code, 5 runs (107 to 108 atoms): 443 to 1,159 s each on 8 vCPUs (Intel Xeon).", "PBEsol single point, with a search for lower electronic states, in the DFT code, 4 runs (107 to 108 atoms): 139 to 449 s each on 8 vCPUs (AMD EPYC, AMD EPYC 9755, Intel Xeon).", "RPBE single point, with a search for lower electronic states, in the DFT code, 4 runs (107 to 108 atoms): 259 to 622 s each on 8 vCPUs (AMD EPYC, Intel Xeon)."]}